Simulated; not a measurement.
{"material": "P4/mcc NbTe₄(100) on P-4m2 InGaP₂(100) [zincblende (110)]", "family": "metals on semiconductors and insulators", "design": {"substrate": "InGaP2", "film": "NbTe4", "fit": 1}, "method": "One abrupt interface between two stoichiometric slabs in vacuum, at 0 K, with the film strained to the substrate. Indices are on the axes of each space group's standard setting. Each crystal was relaxed beforehand in r²SCAN+rVV10 in VASP. The learned potential PET-MAD ranked its faces and endings, and with D3 chose the arrangement, and but for magnetic metals and some other magnets set the film's thinning and inner displacements and each slab's far face, which DFT holds as they are. r²SCAN+rVV10 in our DFT code (PAW, 480 eV, dipole correction) relaxed up to 6 Å on each side of the interface, and the same atoms of each slab alone, for up to three pairs of endings. The values are those of the pair with the highest work of separation less the cost of its two cuts, which is the potential's less what the bare slabs gain in DFT. Band edges are those of the unstrained bulk crystals in HSE06, plus any spin–orbit shift from r²SCAN in VASP, lined up by the atoms' potentials in each slab's middle, and followed to the interface along any field there.", "check_against_measurements": {"summary": "The barriers were compared with published measurements on 249 pairs, whatever face was measured and with a pair's two barriers related by its measured gap, and were 0.45 eV off for electrons and 0.53 for holes (root mean square), with the largest misses on wide gaps. Their differences between two substrates under one metal beat predicting none, though for electrons only narrowly without the gaps of over 5 eV, but those between two metals on one substrate didn't: they were 0.44 eV off against 0.38, though 70% of those measured at 0.2 eV or more had the right sign. The works were compared with those of 62 pairs, mostly from liquid drops on ceramics or glass and then raised by 28% (the median by which the solid metals' calculated surface energies exceed their liquids' measured surface tensions), and were 0.76 J/m² too high on average, most of all on nitrides, SiC and diamond, and their differences were worse than predicting none (1.04 against 0.54 J/m²). The dipole is unchecked. Where two metals' barriers were calculated to differ by 0.65 eV or more, the measured difference was typically a third of that, so a ranking of metals is the calculation's, and may not hold in real contacts. The 25 electron barriers that were calculated at 0.6 eV or less, with 1.5 eV or more for holes, were 0.5 eV too low on average. About a fifth of the library was added after this comparison: most of its magnets, ordered alloys and semimetals, every crystal of over 24 atoms, and those with Pr, Nd or a noble gas. Eleven electron barriers with those metals, seven of them Cr's, were then 0.77 eV off, or 0.43 without Cr on BN, which was 2.2 eV too low. Three more were stopped unfinished.", "properties": {"electron barrier": {"bar": "missed, with an error in a change of substrate of 0.63 eV, against a bar of 0.40 and 1.31 for predicting no change", "least_change_taken_as_resolved": "0.65 eV"}, "hole barrier": {"bar": "missed, with an error in a change of substrate of 0.80 eV, against a bar of 0.40 and 1.71 for predicting no change", "least_change_taken_as_resolved": "0.8 eV"}}, "failed": {"a barrier's change between two metals on one substrate": "an error of 0.44 eV, against a bar of 0.40 and 0.38 for predicting no change", "work of separation": "an error in a change of 1.04 J/m², against a bar of 0.45 and 0.54 for predicting no change"}}, "known_limit": "Against measurements of liquid metals on crystals with a gap, this method's works of separation did worse than predicting no change. They are those of ideal, clean faces, and can be many times the measured ones, above all on diamond, SiC and nitrides.", "warnings": ["Under this face, InGaP₂'s ordered cell has planes with unlike shares of In and Ga, where a random alloy's are alike. So its bare levels and the values belong to this ordering and ending, and needn't be the alloy's.", "InGaP₂ is a small ordered cell, which stands for a crystal whose mixed atoms are usually disordered. Its gap and band edges may differ from a random one's by a few tenths of an eV.", "Nothing tests how far the two crystals would react in time, or whether this interface could be grown. Other faces, endings or oxygen contents can give very different values."], "substrate": {"formula": "InGaP2", "space_group": "P-4m2", "lattice_lengths_A": [3.985, 3.985, 5.709], "face": "(100)", "cells_in_the_ending": 1, "outer_planes_before_relaxing": "InP, GaP at 2.0 Å", "on_the_relaxed_bare_face": "each element's outermost atom lies at a depth of 0.0 Å for P, 0.6 Å for In and 2.1 Å for Ga", "hse06_gap_eV": 1.78, "r2scan_rvv10_gap_without_spin_orbit_coupling_eV": 1.39, "spin_orbit_coupling_included": true, "bare_ionisation_energy_eV": 5.41, "bare_electron_affinity_eV": 3.63}, "film": {"formula": "NbTe4", "space_group": "P4/mcc", "lattice_lengths_A": [6.55, 6.55, 6.895], "face": "(100)", "cells_in_the_ending": 1, "outer_planes_before_relaxing": "Te₂, Te₂ at 1.2 Å, Nb₂ at 2.1 Å", "on_the_relaxed_bare_face": "each element's outermost atom lies at a depth of 0.0 Å for Te and 2.2 Å for Nb", "note": "The lattice lengths are the unstrained crystal's, and the bare levels the strained film's.", "bare_work_function_eV": 4.88}, "fit": "3 cells of NbTe₄(100) on 6 of InGaP₂(100), with [001] along [011], in 136.5 Å² and 204 atoms; the film is strained by +1.2% and −0.5% in the plane and +0.0% along its normal", "values": {"electron_barrier_eV": 1.04, "hole_barrier_eV": 0.74, "work_of_separation_J_per_m2": 0.5, "shortest_distance_across_A": 2.5, "interface_dipole_eV": 0.21}, "standard_errors": {}, "definitions": {"electron_barrier_eV": "The substrate's conduction edge less the Fermi level.", "hole_barrier_eV": "The Fermi level less the substrate's valence edge.", "work_of_separation_J_per_m2": "The energy to part the interface into two relaxed slabs, with the film still strained.", "shortest_distance_across_A": "The shortest distance between an atom of the substrate and one of the film.", "interface_dipole_eV": "How far joining raises the film's levels against the substrate's, from where a common vacuum level puts them."}, "search": ["the learned potential PET-MAD, with D3's dispersion, relaxed 32 placings of 2 pairs of endings, and has a work of separation of 0.48 J/m² for this one", "InGaP₂ ends, before relaxing and in one cell of its face, in InP, GaP at 2.0 Å", "NbTe₄ ends, before relaxing and in one cell of its face, in Te₂, Te₂ at 1.2 Å, Nb₂ at 2.1 Å", "InGaP₂'s indices are on its ordered cell's axes, and its (100) is the (110) face of its parent zincblende"], "other_endings": ["in the same DFT with InGaP₂ ending in GaP, InP at 2.0 Å, which ranks 0.05 J/m² behind: electron barrier 0.79 eV, hole barrier 0.99 eV, dipole +0.11 eV and work of separation 0.45 J/m², with a bare ionisation energy of 5.76 eV for InGaP₂ and Te–P nearest across (its joined cell's furthest atom, of Te, moved 0.84 Å)"], "bonding": "shortest distance across 2.50 Å (Te–P, the film's atom first); contacts within 1.17 times their covalent radii and 0.7 Å of both atoms' shortest: Te–P 1.5 per nm² at 2.50–2.58 Å, Te–In 2.9 per nm² at 2.87–3.07 Å", "structure": {"cell_A": [[3.985, 5.709, 0.0], [-15.939, 11.418, 0.0], [0.0, 0.0, 50.4]], "symbols": "Ga P In P Ga P In P Ga P In P Ga P In P Ga P In P Ga P In P Ga P In P Ga P In P Ga P In P Ga P In P Ga P In P Ga P In P Ga P In P Ga P In P Ga P In P Ga P In P Ga P In P Ga P In P Ga P In P Ga P In P Ga P In P Ga P In P Ga P In P Ga P In P Ga P In P Ga P In P Ga P In P Ga P In P Ga P In P Ga P In P Ga P In P Ga P In P Ga P In P Ga P In P Ga P In P Ga P In P Te Te Te Te Nb Nb Te Te Te Te Te Te Te Te Nb Nb Te Te Te Te Te Te Te Te Nb Nb Te Te Te Te Te Te Te Te Nb Nb Te Te Te Te Te Te Te Te Nb Nb Te Te Te Te Te Te Te Te Nb Nb Te Te Te Te", "substrate_atoms": 144, "positions_from_the_learned_potential_A": [[-9.97, 13.92, 8.28], [-11.96, 12.87, 7.58], [-11.95, 11.43, 9.72], [-9.96, 15.6, 9.89], [-9.96, 14.26, 11.87], [-11.95, 12.94, 11.8], [-11.95, 11.42, 13.83], [-9.96, 15.58, 13.83], [-9.96, 14.27, 15.82], [-11.95, 12.97, 15.82], [-11.95, 11.42, 17.81], [-9.96, 15.58, 17.81], [-9.96, 14.27, 19.8], [-11.95, 12.97, 19.8], [-11.95, 11.42, 21.8], [-9.96, 15.58, 21.8], [-9.96, 14.27, 23.79], [-11.95, 12.97, 23.79], [-11.97, 11.4, 25.77], [-9.98, 15.55, 25.78], [-9.93, 14.26, 27.77], [-11.95, 12.95, 27.8], [-12.09, 11.12, 29.5], [-10.02, 15.32, 29.86], [-5.98, 8.21, 8.28], [-7.97, 7.16, 7.58], [-7.97, 5.73, 9.72], [-5.98, 9.89, 9.89], [-5.97, 8.55, 11.87], [-7.97, 7.23, 11.8], [-3.98, 11.42, 13.83], [-5.98, 9.87, 13.83], [-5.98, 8.56, 15.82], [-7.97, 7.26, 15.82], [-3.98, 11.42, 17.81], [-5.98, 9.87, 17.81], [-5.98, 8.56, 19.8], [-7.97, 7.26, 19.8], [-3.98, 11.42, 21.8], [-5.98, 9.87, 21.8], [-5.98, 8.56, 23.79], [-7.97, 7.26, 23.79], [-7.95, 5.72, 25.81], [-5.97, 9.88, 25.75], [-6.0, 8.68, 27.8], [-7.93, 7.22, 27.86], [-4.15, 11.4, 29.92], [-6.0, 9.71, 29.91], [-9.97, 8.21, 8.28], [-7.97, 12.87, 7.58], [-7.97, 11.43, 9.72], [-9.96, 9.89, 9.89], [-9.96, 8.55, 11.87], [-7.97, 12.94, 11.8], [-7.97, 11.42, 13.83], [-9.96, 9.87, 13.83], [-9.96, 8.56, 15.82], [-7.97, 12.97, 15.82], [-7.97, 11.42, 17.81], [-9.96, 9.87, 17.81], [-9.96, 8.56, 19.8], [-7.97, 12.97, 19.8], [-7.97, 11.42, 21.8], [-9.96, 9.87, 21.8], [-9.96, 8.56, 23.79], [-7.97, 12.97, 23.79], [-7.98, 11.38, 25.76], [-9.98, 9.83, 25.75], [-9.97, 8.39, 27.62], [-8.0, 12.86, 27.8], [-7.92, 11.32, 29.84], [-9.97, 9.77, 29.5], [-2.0, 8.21, 8.28], [-3.99, 7.16, 7.58], [-3.98, 5.73, 9.72], [-1.99, 9.89, 9.89], [-1.99, 8.55, 11.87], [-3.98, 7.23, 11.8], [-3.98, 5.71, 13.83], [-1.99, 9.87, 13.83], [-1.99, 8.56, 15.82], [-3.98, 7.26, 15.82], [-3.98, 5.71, 17.81], [-1.99, 9.87, 17.81], [-1.99, 8.56, 19.8], [-3.98, 7.26, 19.8], [-3.98, 5.71, 21.8], [-1.99, 9.87, 21.8], [-1.99, 8.56, 23.79], [-3.98, 7.26, 23.79], [-3.96, 5.75, 25.79], [-1.96, 9.9, 25.77], [-1.98, 8.66, 27.8], [-3.97, 7.4, 27.72], [-3.83, 5.79, 29.6], [-5.95, 4.37, 29.76], [-13.95, 13.92, 8.28], [-0.0, 1.45, 7.58], [0.0, 0.02, 9.72], [1.99, 4.18, 9.89], [-13.94, 14.26, 11.87], [0.0, 1.52, 11.8], [0.0, 0.0, 13.83], [1.99, 4.16, 13.83], [1.99, 2.85, 15.82], [-0.0, 1.55, 15.82], [0.0, 0.0, 17.81], [1.99, 4.16, 17.81], [1.99, 2.85, 19.8], [-0.0, 1.55, 19.8], [0.0, 0.0, 21.8], [1.99, 4.16, 21.8], [1.99, 2.85, 23.79], [-0.0, 1.55, 23.79], [3.97, 5.7, 25.76], [1.98, 4.15, 25.79], [-13.96, 14.21, 27.75], [-0.05, 1.56, 27.76], [-11.95, 16.89, 29.48], [1.99, 4.0, 29.79], [-2.0, 2.5, 8.28], [-0.0, 7.16, 7.58], [0.0, 5.73, 9.72], [-1.99, 4.18, 9.89], [-1.99, 2.84, 11.87], [0.0, 7.23, 11.8], [0.0, 5.71, 13.83], [-1.99, 4.16, 13.83], [-1.99, 2.85, 15.82], [-0.0, 7.26, 15.82], [0.0, 5.71, 17.81], [-1.99, 4.16, 17.81], [-1.99, 2.85, 19.8], [-0.0, 7.26, 19.8], [0.0, 5.71, 21.8], [-1.99, 4.16, 21.8], [-1.99, 2.85, 23.79], [-0.0, 7.26, 23.79], [-0.0, 5.74, 25.78], [-1.99, 4.17, 25.77], [-2.01, 2.95, 27.82], [0.0, 7.34, 27.8], [-0.02, 5.4, 29.34], [-2.02, 4.08, 29.9], [-8.47, 10.79, 42.82], [-6.19, 4.87, 42.82], [-5.36, 8.54, 41.74], [-9.3, 7.12, 41.74], [-4.67, 5.93, 40.61], [-2.68, 8.78, 40.62], [-7.23, 9.93, 39.75], [-7.42, 5.73, 39.75], [-4.52, 7.94, 38.51], [-10.14, 7.71, 38.51], [-8.19, 10.64, 36.37], [-6.66, 4.98, 36.33], [-5.55, 8.48, 35.03], [-9.37, 7.28, 34.83], [-5.04, 5.65, 34.1], [-2.79, 8.87, 34.14], [-7.18, 10.09, 33.21], [-7.63, 5.64, 33.0], [-4.39, 7.55, 31.89], [-10.05, 8.27, 31.47], [2.16, 3.18, 42.82], [-11.5, 8.67, 42.82], [-10.67, 12.34, 41.74], [-14.62, 10.92, 41.74], [-9.98, 9.73, 40.61], [-7.99, 12.59, 40.62], [-12.55, 13.73, 39.75], [-12.73, 9.53, 39.75], [-9.83, 11.75, 38.51], [-15.45, 11.52, 38.51], [-13.37, 14.48, 36.54], [-11.57, 8.87, 36.29], [-10.79, 12.48, 35.26], [-14.31, 10.9, 35.31], [-9.84, 10.04, 34.07], [-8.16, 12.53, 34.33], [-12.43, 13.83, 33.33], [-12.59, 9.59, 33.28], [-9.65, 12.04, 32.01], [-15.5, 11.8, 32.25], [-3.15, 6.98, 42.82], [-0.87, 1.06, 42.82], [-0.05, 4.73, 41.74], [-3.99, 3.31, 41.74], [0.64, 2.12, 40.61], [2.63, 4.98, 40.62], [-1.92, 6.12, 39.75], [-2.11, 1.92, 39.75], [0.79, 4.14, 38.51], [-4.83, 3.91, 38.51], [-3.17, 6.77, 36.21], [-1.02, 1.31, 36.44], [0.03, 4.84, 35.08], [-4.07, 3.15, 35.03], [0.85, 2.17, 34.4], [2.85, 5.02, 34.39], [-2.34, 6.13, 33.19], [-1.8, 1.88, 33.24], [0.9, 4.27, 32.44], [-4.93, 3.58, 32.04]], "relaxed_positions_A": [[-9.97, 13.92, 8.28], [-11.96, 12.87, 7.58], [-11.95, 11.43, 9.72], [-9.96, 15.6, 9.89], [-9.96, 14.26, 11.87], [-11.95, 12.94, 11.8], [-11.95, 11.42, 13.83], [-9.96, 15.58, 13.83], [-9.96, 14.27, 15.82], [-11.95, 12.97, 15.82], [-11.95, 11.42, 17.81], [-9.96, 15.58, 17.81], [-9.96, 14.27, 19.8], [-11.95, 12.97, 19.8], [-11.95, 11.42, 21.8], [-9.96, 15.58, 21.8], [-9.96, 14.27, 23.79], [-11.95, 12.97, 23.79], [-11.96, 11.4, 25.78], [-9.97, 15.56, 25.78], [-9.92, 14.27, 27.78], [-11.94, 12.95, 27.81], [-12.07, 11.12, 29.52], [-10.0, 15.31, 29.87], [-5.98, 8.21, 8.28], [-7.97, 7.16, 7.58], [-7.97, 5.73, 9.72], [-5.98, 9.89, 9.89], [-5.97, 8.55, 11.87], [-7.97, 7.23, 11.8], [-3.98, 11.42, 13.83], [-5.98, 9.87, 13.83], [-5.98, 8.56, 15.82], [-7.97, 7.26, 15.82], [-3.98, 11.42, 17.81], [-5.98, 9.87, 17.81], [-5.98, 8.56, 19.8], [-7.97, 7.26, 19.8], [-3.98, 11.42, 21.8], [-5.98, 9.87, 21.8], [-5.98, 8.56, 23.79], [-7.97, 7.26, 23.79], [-7.96, 5.72, 25.83], [-5.98, 9.87, 25.77], [-6.01, 8.68, 27.82], [-7.93, 7.2, 27.9], [-4.14, 11.38, 30.0], [-6.01, 9.7, 29.94], [-9.97, 8.21, 8.28], [-7.97, 12.87, 7.58], [-7.97, 11.43, 9.72], [-9.96, 9.89, 9.89], [-9.96, 8.55, 11.87], [-7.97, 12.94, 11.8], [-7.97, 11.42, 13.83], [-9.96, 9.87, 13.83], [-9.96, 8.56, 15.82], [-7.97, 12.97, 15.82], [-7.97, 11.42, 17.81], [-9.96, 9.87, 17.81], [-9.96, 8.56, 19.8], [-7.97, 12.97, 19.8], [-7.97, 11.42, 21.8], [-9.96, 9.87, 21.8], [-9.96, 8.56, 23.79], [-7.97, 12.97, 23.79], [-7.99, 11.37, 25.76], [-9.98, 9.82, 25.76], [-9.98, 8.36, 27.64], [-8.01, 12.84, 27.8], [-7.96, 11.29, 29.83], [-9.98, 9.73, 29.51], [-2.0, 8.21, 8.28], [-3.99, 7.16, 7.58], [-3.98, 5.73, 9.72], [-1.99, 9.89, 9.89], [-1.99, 8.55, 11.87], [-3.98, 7.23, 11.8], [-3.98, 5.71, 13.83], [-1.99, 9.87, 13.83], [-1.99, 8.56, 15.82], [-3.98, 7.26, 15.82], [-3.98, 5.71, 17.81], [-1.99, 9.87, 17.81], [-1.99, 8.56, 19.8], [-3.98, 7.26, 19.8], [-3.98, 5.71, 21.8], [-1.99, 9.87, 21.8], [-1.99, 8.56, 23.79], [-3.98, 7.26, 23.79], [-3.96, 5.75, 25.79], [-1.96, 9.91, 25.77], [-1.97, 8.66, 27.79], [-3.97, 7.42, 27.7], [-3.8, 5.79, 29.57], [-5.91, 4.38, 29.74], [-13.95, 13.92, 8.28], [-0.0, 1.45, 7.58], [0.0, 0.02, 9.72], [1.99, 4.18, 9.89], [-13.94, 14.26, 11.87], [0.0, 1.52, 11.8], [0.0, 0.0, 13.83], [1.99, 4.16, 13.83], [1.99, 2.85, 15.82], [0.0, 1.55, 15.82], [0.0, 0.0, 17.81], [1.99, 4.16, 17.81], [1.99, 2.85, 19.8], [0.0, 1.55, 19.8], [0.0, 0.0, 21.8], [1.99, 4.16, 21.8], [1.99, 2.85, 23.79], [0.0, 1.55, 23.79], [3.98, 5.7, 25.78], [1.98, 4.15, 25.79], [-13.95, 14.21, 27.76], [-0.04, 1.56, 27.77], [-11.92, 16.87, 29.49], [1.99, 4.02, 29.79], [-2.0, 2.5, 8.28], [-0.0, 7.16, 7.58], [0.0, 5.73, 9.72], [-1.99, 4.18, 9.89], [-1.99, 2.84, 11.87], [0.0, 7.23, 11.8], [0.0, 5.71, 13.83], [-1.99, 4.16, 13.83], [-1.99, 2.85, 15.82], [0.0, 7.26, 15.82], [0.0, 5.71, 17.81], [-1.99, 4.16, 17.81], [-1.99, 2.85, 19.8], [0.0, 7.26, 19.8], [0.0, 5.71, 21.8], [-1.99, 4.16, 21.8], [-1.99, 2.85, 23.79], [0.0, 7.26, 23.79], [0.0, 5.74, 25.79], [-1.98, 4.18, 25.77], [-1.98, 2.97, 27.82], [0.02, 7.36, 27.79], [-0.01, 5.44, 29.36], [-2.0, 4.08, 29.89], [-8.45, 10.84, 42.87], [-6.18, 4.91, 42.87], [-5.35, 8.59, 41.79], [-9.29, 7.17, 41.8], [-4.66, 5.98, 40.67], [-2.67, 8.83, 40.67], [-7.22, 9.98, 39.81], [-7.41, 5.78, 39.8], [-4.51, 7.99, 38.57], [-10.13, 7.76, 38.57], [-8.19, 10.7, 36.37], [-6.6, 4.96, 36.33], [-5.48, 8.45, 35.03], [-9.41, 7.32, 34.85], [-4.99, 5.62, 34.07], [-2.76, 8.86, 34.11], [-7.19, 10.11, 33.26], [-7.6, 5.65, 33.03], [-4.37, 7.52, 31.87], [-10.1, 8.28, 31.55], [2.17, 3.23, 42.87], [-11.49, 8.72, 42.87], [-10.66, 12.39, 41.79], [-14.6, 10.97, 41.8], [-9.97, 9.78, 40.67], [-7.98, 12.64, 40.67], [-12.54, 13.78, 39.81], [-12.72, 9.58, 39.8], [-9.82, 11.8, 38.57], [-15.44, 11.57, 38.57], [-13.4, 14.51, 36.55], [-11.56, 8.9, 36.28], [-10.77, 12.52, 35.27], [-14.35, 10.94, 35.34], [-9.86, 10.1, 34.08], [-8.15, 12.57, 34.28], [-12.47, 13.87, 33.38], [-12.61, 9.65, 33.33], [-9.7, 12.07, 31.97], [-15.52, 11.82, 32.27], [-3.14, 7.03, 42.87], [-0.86, 1.11, 42.87], [-0.03, 4.78, 41.79], [-3.98, 3.36, 41.8], [0.65, 2.17, 40.67], [2.64, 5.03, 40.67], [-1.91, 6.17, 39.81], [-2.1, 1.97, 39.8], [0.8, 4.19, 38.57], [-4.81, 3.95, 38.57], [-3.18, 6.8, 36.19], [-1.05, 1.34, 36.48], [0.01, 4.86, 35.14], [-4.05, 3.16, 35.09], [0.78, 2.19, 34.42], [2.83, 5.09, 34.4], [-2.3, 6.13, 33.18], [-1.9, 1.94, 33.29], [0.9, 4.28, 32.45], [-4.93, 3.55, 31.97]], "largest_force_eV_per_A": 0.034}, "run_times": ["structure search with the learned potential PET-MAD and D3 (204 atoms): 503 s on 16 vCPUs (AMD EPYC).", "r²SCAN+rVV10 potentials and edges of a bulk crystal in our DFT code (4 atoms): 5 s on 16 vCPUs (AMD EPYC).", "HSE06 band edges of a bulk crystal in our DFT code (4 atoms): 8 s on 16 vCPUs (AMD EPYC).", "r²SCAN+rVV10 relaxation of a slab in our DFT code, 5 runs (60 to 204 atoms): 96 to 1,780 s each on 16 vCPUs (AMD EPYC, Intel Xeon).", "r²SCAN+rVV10 single point of a slab in our DFT code, 2 runs (204 atoms): 386 to 515 s each on 60 vCPUs (AMD EPYC, Intel Xeon).", "r²SCAN+rVV10 single point of a slab in our DFT code, 3 runs (60 to 144 atoms): 121 to 342 s each on 16 vCPUs (Intel Xeon)."]}